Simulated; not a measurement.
{"property": "how strain changes a point defect's energies", "host": "crystalline InGaZnO4 with Ga and Zn ordered", "formula": "InGaZnO4", "defect": "N on a site of O paired with a vacancy of Ga", "symbol": "N_O–v_Ga", "method": "Plane-wave PAW DFT, in a supercell of 168 sites with one k-point away from Γ, Gaussian smearing of 0.01 eV and no symmetry, at 0 K and without vibrations, dispersion or spin–orbit coupling. Each charge starts from its own lowest site, structure and spin, which a search of many sites, rebonded shapes and random moves had found in r²SCAN and HSE06, without strain and with an older build. HSE06 relaxed the atoms to 0.005 eV/Å without strain, and to 0.01 at each strain of the series. DD-r²SCAN and r²SCAN each moved the atoms again, without strain. Each method has its own lattice and elastic constants, and its cutoff's middle is 510 eV in HSE06, 570 eV in DD-r²SCAN and 570 eV in r²SCAN. DD-r²SCAN is a dielectric-dependent global hybrid on r²SCAN, whose 24.7% of exact exchange is the inverse of r²SCAN's optical permittivity. Each relaxed cell was searched for lower electronic states, with an open shell's net spin held. A strained one starts from the unstrained structure and magnetic order, so another form may come lower under strain. Dipoles come from the stress less the perfect supercell's, averaged over the defect's own symmetry. Charged formation energies have Kumagai and Oba's correction, with r²SCAN's static permittivity and its slope in the strain. Their dipoles take the band edge's own slope, in place of the program's estimated offset.", "known_error": "Against measurements, and as a share of their mean size, HSE06 missed the volumes of 12 dopants in Si, Ge, GaAs and diamond by 20% on average, the pressure shifts of 16 levels in Si, Ge, GaAs and InP by 19%, and the traceless dipoles of 6 defects in Si and diamond by 26%, with every clear sign right. Most of those levels' shifts are largely the band's own. No other host was checked, and so no oxide or nitride.", "definitions": "Strain and stress are positive in tension. The conventional cell's a lies along x and its b in the plane of x and y, and tensors are listed as xx, yy, zz, yz, xz and xy. The elastic dipole is minus the formation energy's slope in the strain, with the atoms' chemical potentials fixed. The relaxation volume is that energy's slope in the pressure, where 1 Å³ is 6.24 meV/GPa. It's the crystal's change of volume at a fixed number of sites. An atom's listed neighbours are only its nearest, and may leave out bonds that are over about a tenth longer. So these volumes and the series leave out the new site that a vacancy's atom may take elsewhere, which its formation volume and enthalpy would include. A charged defect's values depend on where its electrons go, and have the Fermi level tied to the valence band's top unless they name the conduction band. Where a strain splits either edge, dipoles and slopes take its mean, while the series takes the highest valence state and the lowest conduction one. Under biaxial strain the crystal is a film on the named plane with a free face, and under uniaxial stress a bar along the named direction with free sides, both by linear elasticity. The values hold only for the printed form and its copies under the host's symmetry. Any form on an unlike site or along an unlike bond wasn't strained, though it can lie close in energy and have slopes of the other sign.", "notes": ["At the charge -3: In the search this pair lay above its separated parts at every Fermi level, so it isn't bound, and would last only while they can't move.", "By the search it can also take the charge 0, +1, +2 and +4, at which it wasn't strained.", "All the methods share a supercell and k-point that needn't have the host's symmetry. Where an unpaired electron has nearly equal orbitals to choose from, that can pick one or turn the dipole.", "In HSE06 the correction for the charge's images gives +3 Å³ of the relaxation volume of the charge -3, which is less sure for that."], "host_crystal": {"space_group": "P2/m", "a_b_c_Å": {"HSE06": [5.751, 3.292, 8.862], "DD-r²SCAN": [5.718, 3.272, 8.774], "r²SCAN": [5.758, 3.296, 8.828]}, "β_in_HSE06_degrees": 103.1, "volume_per_atom_Å3": {"HSE06": 11.67, "DD-r²SCAN": 11.42, "r²SCAN": 11.65}, "bulk_modulus_GPa": {"HSE06": 171, "DD-r²SCAN": 189, "r²SCAN": 176}, "elastic_constants_in_HSE06_GPa": {"C11": 278, "C12": 146, "C13": 133, "C15": 8, "C22": 283, "C23": 132, "C25": -10, "C33": 206, "C35": 2, "C44": 73, "C46": -11, "C55": 71, "C66": 66}, "band_gap_eV": {"HSE06": 3.03, "DD-r²SCAN": 4.2, "r²SCAN": 1.79}, "gap_under_pressure_meV_per_GPa": {"HSE06": 23.1, "DD-r²SCAN": 23.0, "r²SCAN": 19.7}, "dipole_to_add_per_unit_charge_for_the_conduction_band_in_HSE06_eV": [6.1, 8.3, 1.0, 0.0, 0.0, 0.0]}, "states": [{"charge": -3, "net_spin_μB": 1, "structure_in_HSE06": {"point_group_within_0.04_Å": "1", "in_words": "One N has 1 Ga at 1.87 Å and 2 Zn at 1.93 Å, and lies 0.27 Å from a site of O, which in the perfect crystal has 4 neighbours at a mean 2.00 Å. A site of Ga, which in the perfect crystal has 5 neighbours at a mean 1.95 Å, is empty, with 4 O at 2.13 to 2.28 Å and 1 N at 2.45 Å from its middle. The host's other largest moves are O by 0.41 Å, O by 0.38 Å and O by 0.37 Å. The largest moments, in μB, are 0.79 on N.", "nearest_atoms_Å": ["N -0.01 0.00 -1.22", "Ga -1.89 0.00 -1.11", "Zn 0.98 -1.66 -1.14", "Zn 0.98 1.65 -1.11", "O 0.03 0.00 3.35", "O -2.16 -0.01 0.75", "O 1.10 1.95 0.88", "O 1.10 -1.97 0.86"]}, "Bader_charges_and_volumes_in_HSE06": "N -1.16 e and 15.2 Å³; the perfect host's Ga +1.99 e and 8.0 Å³; the perfect host's In +1.98 e and 11.6 Å³; the perfect host's O -1.33 e and 13.1 Å³; the perfect host's Zn +1.35 e and 9.8 Å³", "elastic_dipole_eV": {"HSE06": [12.6, 20.5, 5.0, 0.2, 1.0, 0.1], "DD-r²SCAN": [12.8, 20.7, 3.7, 0.2, 1.2, 0.1], "r²SCAN": [9.8, 17.0, 1.2, 0.2, 1.7, 0.1]}, "relaxation_volume_Å3": {"HSE06": 9.8, "DD-r²SCAN": 8.7, "r²SCAN": 7.0}, "relaxation_volume_with_the_Fermi_level_at_the_conduction_band_Å3": {"HSE06": -1.3, "DD-r²SCAN": -2.3, "r²SCAN": -2.5}, "slopes_of_the_formation_energy": {"meV_per_%_of_biaxial_strain": {"(0 0 1)": {"HSE06": -268, "DD-r²SCAN": -290, "r²SCAN": -254}}, "meV_per_%_of_strain_under_uniaxial_stress": {"[1 0 0]": {"HSE06": -39, "DD-r²SCAN": -40, "r²SCAN": -32}}}}], "agreement_of_the_methods": "Each of the defect's volumes and slopes has 3 methods. Of the 4 that aren't close to zero, they agree on every sign, and their range is a median 24% of the largest size.", "series_in_HSE06": {"hydrostatic_pressure": {"volume_change_%": [-1.5, 0.0, 1.5], "pressure_GPa": [2.68, 0.0, -2.45], "band_gap_eV": [3.092, 3.032, 2.974], "charge_-3": {"change_in_formation_energy_meV": [130, 0, -167], "mean_distance_from_N_to_its_1_nearest_Ga_Å": [1.866, 1.874, 1.882], "mean_distance_from_an_empty_site_of_Ga_to_its_neighbours_Å": [2.227, 2.268, 2.31]}}, "biaxial_strain_on_(0 0 1)": {"strain_%": [-2.0, -1.0, 0.0, 1.0, 2.0], "stress_GPa": [-5.47, -2.64, 0.0, 2.47, 4.77], "volume_change_per_unit_strain": 0.71, "band_gap_eV": [3.303, 3.166, 3.032, 2.904, 2.783], "rise_of_the_valence_top_beyond_its_mean_slope_meV": [0, 0, 0, -1, -5], "charge_-3": {"change_in_formation_energy_meV": [516, 272, 0, -296, -609], "mean_distance_from_N_to_its_1_nearest_Ga_Å": [1.852, 1.863, 1.874, 1.884, 1.893], "mean_distance_from_an_empty_site_of_Ga_to_its_neighbours_Å": [2.241, 2.256, 2.268, 2.281, 2.293]}}, "uniaxial_stress_along_[1 0 0]": {"strain_%": [-1.0, 0.0, 1.0], "stress_GPa": [-1.73, 0.0, 1.7], "volume_change_per_unit_strain": 0.24, "band_gap_eV": [3.063, 3.032, 3.002], "charge_-3": {"change_in_formation_energy_meV": [41, 0, -49], "mean_distance_from_N_to_its_1_nearest_Ga_Å": [1.87, 1.874, 1.878], "mean_distance_from_an_empty_site_of_Ga_to_its_neighbours_Å": [2.266, 2.268, 2.27]}}}, "run_times": ["HSE06 relaxation and search for lower states of the perfect supercell, in the DFT code (168 atoms): 39 s on one H100.", "HSE06 relaxation and search for lower states, in the DFT code (167 atoms): 38 s on one H200.", "HSE06 relaxations and searches for lower states under strain of the perfect supercell, in the DFT code, 3 runs (168 atoms): 62 to 110 s each on one H200.", "HSE06 relaxations and searches for lower states under strain, in the DFT code (167 atoms): 208 s on one H200.", "DD-r²SCAN relaxation and search for lower states of the perfect supercell, in the DFT code (168 atoms): 48 s on one H200.", "DD-r²SCAN relaxation and search for lower states, in the DFT code (167 atoms): 52 s on one H100.", "r²SCAN relaxation and search for lower states of the perfect supercell, in the DFT code (168 atoms): 88 s on 16 vCPUs (AMD EPYC).", "r²SCAN relaxation and search for lower states, in the DFT code (167 atoms): 123 s on 16 vCPUs (AMD EPYC)."]}